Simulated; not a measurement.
{"material": "P4/mbm Hf₃Si₂(100) on P6₃mc CdS(11-20)", "family": "metals on semiconductors and insulators", "design": {"substrate": "CdS", "film": "Hf3Si2", "fit": 1}, "method": "One abrupt interface between two stoichiometric slabs in vacuum, at 0 K, with the film strained to the substrate. Indices are on the axes of each space group's standard setting. Each crystal was relaxed beforehand in r²SCAN+rVV10 in VASP. The learned potential PET-MAD ranked its faces and endings, and with D3 chose the arrangement, and but for magnetic metals and some other magnets set the film's thinning and inner displacements and each slab's far face, which DFT holds as they are. r²SCAN+rVV10 in our DFT code (PAW, 480 eV, dipole correction) relaxed up to 6 Å on each side of the interface, and the same atoms of each slab alone, for up to three pairs of endings. The values are those of the pair with the highest work of separation less the cost of its two cuts, which is the potential's less what the bare slabs gain in DFT. Band edges are those of the unstrained bulk crystals in HSE06, plus any spin–orbit shift from r²SCAN in VASP, lined up by the atoms' potentials in each slab's middle, and followed to the interface along any field there.", "check_against_measurements": {"summary": "The barriers were compared with published measurements on 249 pairs, whatever face was measured and with a pair's two barriers related by its measured gap, and were 0.45 eV off for electrons and 0.53 for holes (root mean square), with the largest misses on wide gaps. Their differences between two substrates under one metal beat predicting none, though for electrons only narrowly without the gaps of over 5 eV, but those between two metals on one substrate didn't: they were 0.44 eV off against 0.38, though 70% of those measured at 0.2 eV or more had the right sign. The works were compared with those of 62 pairs, mostly from liquid drops on ceramics or glass and then raised by 28% (the median by which the solid metals' calculated surface energies exceed their liquids' measured surface tensions), and were 0.76 J/m² too high on average, most of all on nitrides, SiC and diamond, and their differences were worse than predicting none (1.04 against 0.54 J/m²). The dipole is unchecked. Where two metals' barriers were calculated to differ by 0.65 eV or more, the measured difference was typically a third of that, so a ranking of metals is the calculation's, and may not hold in real contacts. The 25 electron barriers that were calculated at 0.6 eV or less, with 1.5 eV or more for holes, were 0.5 eV too low on average. About a fifth of the library was added after this comparison: most of its magnets, ordered alloys and semimetals, every crystal of over 24 atoms, and those with Pr, Nd or a noble gas. Eleven electron barriers with those metals, seven of them Cr's, were then 0.77 eV off, or 0.43 without Cr on BN, which was 2.2 eV too low. Three more were stopped unfinished.", "properties": {"electron barrier": {"bar": "missed, with an error in a change of substrate of 0.63 eV, against a bar of 0.40 and 1.31 for predicting no change", "least_change_taken_as_resolved": "0.65 eV"}, "hole barrier": {"bar": "missed, with an error in a change of substrate of 0.80 eV, against a bar of 0.40 and 1.71 for predicting no change", "least_change_taken_as_resolved": "0.8 eV"}}, "failed": {"a barrier's change between two metals on one substrate": "an error of 0.44 eV, against a bar of 0.40 and 0.38 for predicting no change", "work of separation": "an error in a change of 1.04 J/m², against a bar of 0.45 and 0.54 for predicting no change"}}, "known_limit": "Against measurements of liquid metals on crystals with a gap, this method's works of separation did worse than predicting no change. They are those of ideal, clean faces, and can be many times the measured ones, above all on diamond, SiC and nitrides.", "warnings": ["Nothing tests how far the two crystals would react in time, or whether this interface could be grown. Other faces, endings or oxygen contents can give very different values."], "caution": "Some of these results are doubtful; see the notes after them.", "substrate": {"formula": "CdS", "space_group": "P6_3mc", "lattice_lengths_A": [4.149, 4.149, 6.761], "face": "(11-20)", "cells_in_the_ending": 1, "outer_planes_before_relaxing": "Cd₂S₂, Cd₂S₂ at 2.1 Å", "on_the_relaxed_bare_face": "each element's outermost atom lies at a depth of 0.0 Å for S and 0.6 Å for Cd", "hse06_gap_eV": 2.19, "r2scan_rvv10_gap_without_spin_orbit_coupling_eV": 1.59, "spin_orbit_coupling_included": true, "bare_ionisation_energy_eV": 6.67, "bare_electron_affinity_eV": 4.48}, "film": {"formula": "Hf3Si2", "space_group": "P4/mbm", "lattice_lengths_A": [6.986, 6.986, 3.644], "face": "(100)", "cells_in_the_ending": 1, "outer_planes_before_relaxing": "Hf, Si at 0.9 Å, Hf at 1.2 Å, Hf at 2.3 Å", "on_the_relaxed_bare_face": "each element's outermost atom lies at a depth of 0.0 Å for Hf and 0.7 Å for Si", "note": "The lattice lengths are the unstrained crystal's, and the bare levels the strained film's.", "bare_work_function_eV": 3.41}, "fit": "2 cells of Hf₃Si₂(100) on 1 of CdS(11-20), with [010] along [0001], in 48.6 Å² and 76 atoms; the film is strained by −1.4% and −3.2% in the plane and +1.2% along its normal", "values": {"electron_barrier_eV": -0.14, "hole_barrier_eV": 2.33, "work_of_separation_J_per_m2": 2.29, "shortest_distance_across_A": 2.5, "interface_dipole_eV": -0.94}, "standard_errors": {"electron_barrier_eV": 0.2, "hole_barrier_eV": 0.2, "interface_dipole_eV": 0.2}, "definitions": {"electron_barrier_eV": "The substrate's conduction edge less the Fermi level.", "hole_barrier_eV": "The Fermi level less the substrate's valence edge.", "work_of_separation_J_per_m2": "The energy to part the interface into two relaxed slabs, with the film still strained.", "shortest_distance_across_A": "The shortest distance between an atom of the substrate and one of the film.", "interface_dipole_eV": "How far joining raises the film's levels against the substrate's, from where a common vacuum level puts them.", "standard_errors": "Rough allowances for tied endings, a field in a slab, charge in r²SCAN's bands or a semimetal's gap on the k-mesh. They aren't statistical, and leave out the method's own error."}, "search": ["the learned potential PET-MAD, with D3's dispersion, relaxed 48 placings of 3 pairs of endings, and has a work of separation of 2.55 J/m² for this one", "CdS ends, before relaxing and in one cell of its face, in Cd₂S₂, Cd₂S₂ at 2.1 Å", "Hf₃Si₂ ends, before relaxing and in one cell of its face, in Hf, Si at 0.9 Å, Hf at 1.2 Å, Hf at 2.3 Å"], "other_endings": ["in the same DFT with Hf₃Si₂ ending in Hf, Si at 0.3 Å, Hf at 1.2 Å, Si at 2.1 Å, which ranks 0.61 J/m² behind: electron barrier −0.06 eV, hole barrier 2.26 eV, dipole −0.57 eV and work of separation 1.87 J/m², with a bare work function of 3.85 eV for Hf₃Si₂ and Si–S nearest across (its joined cell's furthest atom, of S, moved 1.23 Å; less sure, for charge in r²SCAN's own bands, a negative barrier and a rearranged joined cell)", "in the same DFT with Hf₃Si₂ ending in Si, Hf at 0.3 Å, Hf at 1.4 Å, Si at 1.8 Å, which ranks 0.96 J/m² behind: electron barrier 0.28 eV, hole barrier 1.91 eV, dipole −0.59 eV and work of separation 1.35 J/m², with a bare work function of 4.17 eV for Hf₃Si₂ and Hf–S nearest across (its joined cell's furthest atom, of S, moved 1.39 Å; less sure, for charge in r²SCAN's own bands and a rearranged joined cell)"], "bonding": "shortest distance across 2.50 Å (Hf–S, the film's atom first); contacts within 1.17 times their covalent radii and 0.7 Å of both atoms' shortest: Hf–S 10.3 per nm² at 2.50–2.61 Å, Si–Cd 4.1 per nm² at 2.68–2.70 Å, Hf–Cd 8.2 per nm² at 2.79–3.13 Å", "structure": {"cell_A": [[6.761, 0.0, 0.0], [0.0, 7.187, 0.0], [0.0, 0.0, 44.8]], "symbols": "Cd Cd S S Cd Cd S S Cd Cd S S Cd Cd S S Cd Cd S S Cd Cd S S Cd Cd S S Cd Cd S S Cd Cd S S Si Hf Hf Si Hf Si Hf Hf Si Hf Si Hf Hf Si Hf Si Hf Hf Si Hf Si Hf Hf Si Hf Si Hf Hf Si Hf Si Hf Hf Si Hf Si Hf Hf Si Hf", "substrate_atoms": 36, "positions_from_the_learned_potential_A": [[6.43, 4.38, 7.32], [3.05, 2.8, 7.32], [4.12, 4.92, 6.7], [0.74, 2.27, 6.7], [6.75, 1.17, 8.82], [3.37, 6.02, 8.82], [4.19, 1.24, 8.92], [0.81, 5.95, 8.92], [6.74, 4.77, 11.01], [3.36, 2.42, 11.01], [4.19, 4.81, 10.94], [0.81, 2.37, 10.94], [0.0, 1.2, 13.04], [3.38, 5.99, 13.04], [4.22, 1.2, 13.04], [0.84, 5.99, 13.04], [0.0, 4.79, 15.11], [3.38, 2.4, 15.11], [4.22, 4.79, 15.11], [0.84, 2.4, 15.11], [0.0, 1.2, 17.19], [3.38, 5.99, 17.19], [4.22, 1.2, 17.19], [0.84, 5.99, 17.19], [0.08, 4.73, 19.23], [3.36, 2.36, 19.25], [4.31, 4.71, 19.16], [0.82, 2.33, 19.33], [6.64, 1.03, 21.26], [3.57, 6.12, 21.05], [4.1, 1.35, 21.48], [1.06, 5.97, 21.21], [1.35, 5.22, 23.6], [3.2, 1.55, 23.89], [4.75, 5.11, 23.13], [0.09, 1.56, 23.81], [1.36, 6.93, 38.1], [3.22, 1.54, 37.69], [6.7, 1.54, 36.73], [4.66, 6.93, 36.37], [2.12, 6.93, 35.46], [6.33, 6.93, 34.64], [4.31, 1.54, 34.27], [0.92, 1.54, 33.18], [2.95, 6.93, 32.84], [5.5, 6.93, 31.97], [1.29, 6.92, 31.09], [3.31, 1.53, 30.75], [6.69, 1.53, 29.67], [4.67, 6.94, 29.32], [2.12, 6.94, 28.46], [6.32, 6.98, 27.55], [4.28, 1.54, 27.18], [1.01, 1.53, 26.19], [2.91, 6.79, 25.78], [5.49, 6.78, 24.84], [1.36, 3.33, 38.1], [3.22, 5.13, 37.69], [6.7, 5.13, 36.73], [4.66, 3.34, 36.37], [2.12, 3.34, 35.46], [6.33, 3.34, 34.64], [4.31, 5.13, 34.27], [0.92, 5.13, 33.18], [2.95, 3.34, 32.84], [5.5, 3.33, 31.97], [1.29, 3.33, 31.09], [3.31, 5.13, 30.75], [6.68, 5.13, 29.65], [4.67, 3.31, 29.32], [2.12, 3.31, 28.46], [6.32, 3.27, 27.55], [4.35, 5.13, 27.28], [0.89, 5.13, 26.34], [2.9, 3.46, 25.78], [5.5, 3.48, 24.83]], "relaxed_positions_A": [[6.43, 4.38, 7.32], [3.05, 2.8, 7.32], [4.12, 4.92, 6.7], [0.74, 2.27, 6.7], [6.75, 1.17, 8.82], [3.37, 6.02, 8.82], [4.19, 1.24, 8.92], [0.81, 5.95, 8.92], [6.74, 4.77, 11.01], [3.36, 2.42, 11.01], [4.19, 4.81, 10.94], [0.81, 2.37, 10.94], [0.0, 1.2, 13.04], [3.38, 5.99, 13.04], [4.22, 1.2, 13.04], [0.84, 5.99, 13.04], [0.0, 4.79, 15.11], [3.38, 2.4, 15.11], [4.22, 4.79, 15.11], [0.84, 2.4, 15.11], [0.0, 1.2, 17.19], [3.38, 5.99, 17.19], [4.22, 1.2, 17.19], [0.84, 5.99, 17.19], [0.08, 4.73, 19.25], [3.37, 2.38, 19.29], [4.31, 4.73, 19.15], [0.83, 2.32, 19.31], [6.66, 1.03, 21.27], [3.59, 6.1, 21.11], [4.12, 1.36, 21.49], [1.07, 5.98, 21.19], [1.3, 5.17, 23.61], [3.22, 1.56, 23.95], [4.87, 5.11, 23.09], [0.08, 1.57, 23.79], [1.36, 6.93, 38.15], [3.21, 1.54, 37.74], [6.69, 1.54, 36.78], [4.65, 6.93, 36.42], [2.11, 6.93, 35.51], [6.32, 6.93, 34.69], [4.31, 1.54, 34.32], [0.91, 1.54, 33.22], [2.94, 6.93, 32.89], [5.49, 6.92, 32.02], [1.28, 6.92, 31.14], [3.3, 1.53, 30.8], [6.67, 1.53, 29.69], [4.66, 6.93, 29.35], [2.11, 6.97, 28.49], [6.31, 6.98, 27.57], [4.28, 1.53, 27.21], [1.01, 1.52, 26.16], [2.92, 6.8, 25.8], [5.49, 6.79, 24.87], [1.36, 3.33, 38.15], [3.21, 5.13, 37.74], [6.69, 5.13, 36.78], [4.65, 3.33, 36.42], [2.11, 3.33, 35.51], [6.32, 3.33, 34.69], [4.31, 5.13, 34.32], [0.91, 5.13, 33.22], [2.94, 3.34, 32.89], [5.49, 3.33, 32.02], [1.28, 3.33, 31.14], [3.3, 5.12, 30.8], [6.68, 5.13, 29.67], [4.66, 3.32, 29.35], [2.11, 3.28, 28.48], [6.31, 3.27, 27.57], [4.33, 5.12, 27.29], [0.91, 5.13, 26.37], [2.92, 3.46, 25.81], [5.5, 3.47, 24.87]], "largest_force_eV_per_A": 0.016}, "notes_on_the_results": {"warnings": ["The Fermi level has reached r²SCAN's own conduction band, whose carriers hold it back, so the barriers are less sure. The edges are read just behind the relaxed atoms.", "A negative barrier's size isn't reliable, since the edges were corrected after the charge had settled, and the k-mesh misses the band's extremum. It means that there is little or no barrier, and that the other is about the gap.", "The joined cell has rearranged, moving an atom of Cd in CdS by 1.4 Å, and another search could end elsewhere."]}, "run_times": ["structure search with the learned potential PET-MAD and D3 (76 atoms): 257 s on 16 vCPUs (AMD EPYC).", "r²SCAN+rVV10 potentials and edges of a bulk crystal in our DFT code (4 atoms): 5 s on 16 vCPUs (Intel Xeon).", "HSE06 band edges of a bulk crystal in our DFT code (4 atoms): 23 s on 16 vCPUs (Intel Xeon).", "r²SCAN+rVV10 relaxation of a slab in our DFT code, 7 runs (36 to 76 atoms): 16 to 249 s each on 16 vCPUs (AMD EPYC, Intel Xeon).", "r²SCAN+rVV10 single point of a slab in our DFT code, 7 runs (36 to 76 atoms): 62 to 403 s each on 16 vCPUs (AMD EPYC, Intel Xeon)."]}